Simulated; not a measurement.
{"material": "P2₁3 RhSi(110) on F-43m CdS(110)", "family": "metals on semiconductors and insulators", "design": {"substrate": "CdS F-43m", "film": "RhSi", "fit": 1}, "method": "One abrupt interface between two stoichiometric slabs in vacuum, at 0 K, with the film strained to the substrate. Indices are on the axes of each space group's standard setting. Each crystal was relaxed beforehand in r²SCAN+rVV10 in VASP. The learned potential PET-MAD ranked its faces and endings, and with D3 chose the arrangement, and but for magnetic metals and some other magnets set the film's thinning and inner displacements and each slab's far face, which DFT holds as they are. r²SCAN+rVV10 in our DFT code (PAW, 480 eV, dipole correction) relaxed up to 6 Å on each side of the interface, and the same atoms of each slab alone, for up to three pairs of endings. The values are those of the pair with the highest work of separation less the cost of its two cuts, which is the potential's less what the bare slabs gain in DFT. Band edges are those of the unstrained bulk crystals in HSE06, plus any spin–orbit shift from r²SCAN in VASP, lined up by the atoms' potentials in each slab's middle, and followed to the interface along any field there.", "check_against_measurements": {"summary": "The barriers were compared with published measurements on 249 pairs, whatever face was measured and with a pair's two barriers related by its measured gap, and were 0.45 eV off for electrons and 0.53 for holes (root mean square), with the largest misses on wide gaps. Their differences between two substrates under one metal beat predicting none, though for electrons only narrowly without the gaps of over 5 eV, but those between two metals on one substrate didn't: they were 0.44 eV off against 0.38, though 70% of those measured at 0.2 eV or more had the right sign. The works were compared with those of 62 pairs, mostly from liquid drops on ceramics or glass and then raised by 28% (the median by which the solid metals' calculated surface energies exceed their liquids' measured surface tensions), and were 0.76 J/m² too high on average, most of all on nitrides, SiC and diamond, and their differences were worse than predicting none (1.04 against 0.54 J/m²). The dipole is unchecked. Where two metals' barriers were calculated to differ by 0.65 eV or more, the measured difference was typically a third of that, so a ranking of metals is the calculation's, and may not hold in real contacts. The 25 electron barriers that were calculated at 0.6 eV or less, with 1.5 eV or more for holes, were 0.5 eV too low on average. About a fifth of the library was added after this comparison: most of its magnets, ordered alloys and semimetals, every crystal of over 24 atoms, and those with Pr, Nd or a noble gas. Eleven electron barriers with those metals, seven of them Cr's, were then 0.77 eV off, or 0.43 without Cr on BN, which was 2.2 eV too low. Three more were stopped unfinished.", "properties": {"electron barrier": {"bar": "missed, with an error in a change of substrate of 0.63 eV, against a bar of 0.40 and 1.31 for predicting no change", "least_change_taken_as_resolved": "0.65 eV"}, "hole barrier": {"bar": "missed, with an error in a change of substrate of 0.80 eV, against a bar of 0.40 and 1.71 for predicting no change", "least_change_taken_as_resolved": "0.8 eV"}}, "failed": {"a barrier's change between two metals on one substrate": "an error of 0.44 eV, against a bar of 0.40 and 0.38 for predicting no change", "work of separation": "an error in a change of 1.04 J/m², against a bar of 0.45 and 0.54 for predicting no change"}}, "known_limit": "Against measurements of liquid metals on crystals with a gap, this method's works of separation did worse than predicting no change. They are those of ideal, clean faces, and can be many times the measured ones, above all on diamond, SiC and nitrides. Our DFT code often warns that a k-mesh, which is shifted off Γ, lacks the crystal's symmetry. For 107 bulk crystals with that warning, the HSE06 gaps were within 0.1 eV of VASP's. Its effect on the slabs is untested.", "warnings": ["Nothing tests how far the two crystals would react in time, or whether this interface could be grown. Other faces, endings or oxygen contents can give very different values."], "caution": "Some of these results are doubtful; see the notes after them.", "substrate": {"formula": "CdS", "space_group": "F-43m", "lattice_lengths_A": [5.862, 5.862, 5.862], "face": "(110)", "cells_in_the_ending": 1, "outer_planes_before_relaxing": "CdS, CdS at 2.1 Å", "on_the_relaxed_bare_face": "each element's outermost atom lies at a depth of 0.0 Å for S and 0.7 Å for Cd", "hse06_gap_eV": 2.11, "r2scan_rvv10_gap_without_spin_orbit_coupling_eV": 1.5, "spin_orbit_coupling_included": true, "bare_ionisation_energy_eV": 6.69, "bare_electron_affinity_eV": 4.58}, "film": {"formula": "RhSi", "space_group": "P2_13", "lattice_lengths_A": [4.678, 4.678, 4.678], "face": "(110)", "cells_in_the_ending": 1, "outer_planes_before_relaxing": "Si, RhSi at 0.6 Å, Rh at 1.2 Å, Rh at 1.6 Å", "on_the_relaxed_bare_face": "each element's outermost atom lies at a depth of 0.0 Å for Si and 0.5 Å for Rh", "note": "The lattice lengths are the unstrained crystal's, and the bare levels the strained film's.", "bare_work_function_eV": 5.16}, "fit": "3 cells of RhSi(110) on 4 of CdS(110), with [1-11] along [1-10], in 97.2 Å² and 184 atoms; the film is strained by +2.3% and +2.3% in the plane and −1.0% along its normal", "values": {"electron_barrier_eV": 0.12, "hole_barrier_eV": 1.99, "work_of_separation_J_per_m2": 1.05, "shortest_distance_across_A": 2.15, "interface_dipole_eV": 0.46}, "standard_errors": {"electron_barrier_eV": 0.2, "hole_barrier_eV": 0.2, "interface_dipole_eV": 0.2}, "definitions": {"electron_barrier_eV": "The substrate's conduction edge less the Fermi level.", "hole_barrier_eV": "The Fermi level less the substrate's valence edge.", "work_of_separation_J_per_m2": "The energy to part the interface into two relaxed slabs, with the film still strained.", "shortest_distance_across_A": "The shortest distance between an atom of the substrate and one of the film.", "interface_dipole_eV": "How far joining raises the film's levels against the substrate's, from where a common vacuum level puts them.", "standard_errors": "Rough allowances for tied endings, a field in a slab, charge in r²SCAN's bands or a semimetal's gap on the k-mesh. They aren't statistical, and leave out the method's own error."}, "search": ["the learned potential PET-MAD, with D3's dispersion, relaxed 32 placings, and has a work of separation of 1.16 J/m² for this one", "CdS ends, before relaxing and in one cell of its face, in CdS, CdS at 2.1 Å", "RhSi ends, before relaxing and in one cell of its face, in Si, RhSi at 0.6 Å, Rh at 1.2 Å, Rh at 1.6 Å", "RhSi is chiral, and the search may have laid it in either hand"], "other_endings": [], "bonding": "shortest distance across 2.15 Å (Si–S, the film's atom first); contacts within 1.17 times their covalent radii and 0.7 Å of both atoms' shortest: Si–S 3.1 per nm² at 2.15–2.27 Å, Rh–S 2.1 per nm² at 2.51–2.60 Å, Si–Cd 4.1 per nm² at 2.57–2.80 Å, Rh–Cd 4.1 per nm² at 2.67–3.18 Å", "structure": {"cell_A": [[8.29, 0.0, 0.0], [0.0, 11.724, 0.0], [0.0, 0.0, 48.0]], "symbols": "Cd S Cd S Cd S Cd S Cd S Cd S Cd S Cd S Cd S Cd S Cd S Cd S Cd S Cd S Cd S Cd S Cd S Cd S Cd S Cd S Cd S Cd S Cd S Cd S Cd S Cd S Cd S Cd S Cd S Cd S Cd S Cd S Cd S Cd S Cd S Cd S Cd S Cd S Cd S Cd S Cd S Cd S Cd S Cd S Si Rh Si Rh Rh Rh Si Si Si Rh Si Rh Rh Rh Si Si Si Rh Si Rh Rh Rh Si Si Si Rh Si Rh Rh Rh Si Si Si Rh Si Rh Rh Rh Si Si Si Rh Si Rh Rh Rh Si Si Si Rh Si Rh Rh Rh Si Si Si Rh Si Rh Rh Rh Si Si Si Rh Si Rh Rh Rh Si Si Si Rh Si Rh Rh Rh Si Si Si Rh Si Rh Rh Rh Si Si Si Rh Si Rh Rh Rh Si Si", "substrate_atoms": 88, "positions_from_the_learned_potential_A": [[0.01, 0.44, 7.24], [2.08, 1.59, 6.6], [2.08, 2.96, 8.69], [0.01, 4.42, 8.86], [0.0, 0.05, 10.93], [2.08, 1.51, 10.83], [2.07, 2.93, 12.94], [0.0, 4.4, 12.94], [0.0, 0.0, 15.01], [2.07, 1.47, 15.01], [2.07, 2.93, 17.08], [0.0, 4.4, 17.08], [0.0, 0.0, 19.16], [2.07, 1.47, 19.16], [2.07, 2.93, 21.23], [0.0, 4.4, 21.23], [0.04, 0.05, 23.24], [2.11, 1.49, 23.34], [2.14, 2.96, 25.38], [0.04, 4.34, 25.3], [7.66, 11.14, 27.58], [2.42, 1.49, 27.54], [0.01, 6.3, 7.24], [2.08, 7.45, 6.6], [2.08, 8.83, 8.69], [0.01, 10.28, 8.86], [0.0, 5.91, 10.93], [2.08, 7.37, 10.83], [2.07, 8.79, 12.94], [0.0, 10.26, 12.94], [0.0, 5.86, 15.01], [2.07, 7.33, 15.01], [2.07, 8.79, 17.08], [0.0, 10.26, 17.08], [0.0, 5.86, 19.16], [2.07, 7.33, 19.16], [2.07, 8.79, 21.23], [0.0, 10.26, 21.23], [0.08, 5.91, 23.25], [2.06, 7.43, 23.4], [2.03, 8.75, 25.65], [0.04, 10.29, 25.31], [0.11, 5.42, 27.49], [2.12, 7.22, 27.64], [4.15, 0.44, 7.24], [6.23, 1.59, 6.6], [6.22, 2.96, 8.69], [4.15, 4.42, 8.86], [4.15, 0.05, 10.93], [6.22, 1.51, 10.83], [6.22, 2.93, 12.94], [4.15, 4.4, 12.94], [4.15, 0.0, 15.01], [6.22, 1.47, 15.01], [6.22, 2.93, 17.08], [4.15, 4.4, 17.08], [4.15, 0.0, 19.16], [6.22, 1.47, 19.16], [6.22, 2.93, 21.23], [4.15, 4.4, 21.23], [4.12, 11.68, 23.32], [6.2, 1.41, 23.25], [6.19, 3.0, 25.19], [4.16, 4.47, 25.31], [4.32, 11.33, 27.66], [6.2, 1.47, 27.21], [4.15, 6.3, 7.24], [6.23, 7.45, 6.6], [6.22, 8.83, 8.69], [4.15, 10.28, 8.86], [4.15, 5.91, 10.93], [6.22, 7.37, 10.83], [6.22, 8.79, 12.94], [4.15, 10.26, 12.94], [4.15, 5.86, 15.01], [6.22, 7.33, 15.01], [6.22, 8.79, 17.08], [4.15, 10.26, 17.08], [4.15, 5.86, 19.16], [6.22, 7.33, 19.16], [6.22, 8.79, 21.23], [4.15, 10.26, 21.23], [4.06, 5.91, 23.22], [6.22, 7.25, 23.24], [6.24, 8.93, 25.06], [4.12, 10.22, 25.42], [4.33, 6.11, 27.25], [6.57, 7.45, 27.2], [1.49, 3.54, 41.4], [5.13, 9.79, 40.87], [4.22, 0.34, 40.74], [5.13, 2.58, 40.16], [2.37, 1.73, 40.05], [6.29, 0.12, 39.22], [3.33, 4.04, 39.56], [4.26, 10.22, 38.71], [4.19, 1.5, 38.29], [2.24, 0.09, 37.67], [1.48, 2.38, 37.67], [2.24, 4.63, 36.92], [5.02, 11.46, 36.76], [3.51, 2.13, 36.08], [5.96, 2.14, 36.07], [1.41, 0.52, 35.47], [1.43, 3.44, 35.03], [5.02, 9.85, 34.42], [4.21, 0.45, 34.43], [5.01, 2.68, 33.76], [2.28, 1.68, 33.56], [6.27, 0.19, 32.84], [3.18, 4.12, 32.86], [4.18, 10.29, 32.23], [4.19, 1.51, 31.8], [2.23, 0.07, 31.25], [1.4, 2.46, 31.04], [2.28, 4.7, 30.56], [4.96, 11.49, 30.33], [3.58, 2.21, 29.66], [6.01, 2.03, 29.39], [1.37, 0.51, 29.14], [4.25, 7.45, 41.4], [7.9, 1.97, 40.87], [6.98, 4.25, 40.74], [7.89, 6.49, 40.16], [5.14, 5.64, 40.05], [0.77, 4.03, 39.22], [6.09, 7.95, 39.56], [7.02, 2.41, 38.71], [6.95, 5.41, 38.29], [5.01, 4.0, 37.67], [4.24, 6.29, 37.67], [5.0, 8.53, 36.92], [7.78, 3.64, 36.76], [6.27, 6.04, 36.08], [0.44, 6.05, 36.07], [4.17, 4.43, 35.47], [4.19, 7.35, 35.03], [7.78, 2.04, 34.42], [6.98, 4.35, 34.43], [7.79, 6.59, 33.73], [5.04, 5.62, 33.58], [0.72, 4.08, 32.85], [5.95, 8.0, 32.81], [6.96, 2.47, 32.21], [6.88, 5.4, 31.81], [5.0, 4.02, 31.31], [4.19, 6.4, 30.97], [5.1, 8.64, 30.54], [7.69, 3.64, 30.31], [6.19, 6.06, 29.58], [0.36, 5.91, 29.98], [4.26, 4.39, 29.17], [7.02, 11.36, 41.4], [2.37, 5.88, 40.87], [1.46, 8.16, 40.74], [2.37, 10.4, 40.16], [7.9, 9.54, 40.05], [3.53, 7.94, 39.22], [0.56, 0.14, 39.56], [1.49, 6.31, 38.71], [1.43, 9.32, 38.29], [7.77, 7.91, 37.67], [7.0, 10.2, 37.67], [7.76, 0.72, 36.92], [2.25, 7.55, 36.76], [0.74, 9.94, 36.08], [3.2, 9.96, 36.07], [6.94, 8.33, 35.47], [6.96, 11.25, 35.03], [2.26, 5.95, 34.42], [1.45, 8.26, 34.43], [2.24, 10.48, 33.73], [7.78, 9.49, 33.53], [3.46, 7.98, 32.79], [0.42, 0.21, 32.86], [1.5, 6.42, 32.21], [1.42, 9.27, 31.79], [7.82, 7.81, 31.21], [6.92, 10.29, 31.11], [7.78, 0.81, 30.49], [2.27, 7.62, 30.18], [0.62, 10.0, 29.65], [3.15, 9.93, 29.73], [6.97, 8.58, 29.09]], "relaxed_positions_A": [[0.01, 0.44, 7.24], [2.08, 1.59, 6.6], [2.08, 2.96, 8.69], [0.01, 4.42, 8.86], [0.0, 0.05, 10.93], [2.08, 1.51, 10.83], [2.07, 2.93, 12.94], [0.0, 4.4, 12.94], [0.0, 0.0, 15.01], [2.07, 1.47, 15.01], [2.07, 2.93, 17.08], [0.0, 4.4, 17.08], [0.0, 0.0, 19.16], [2.07, 1.47, 19.16], [2.07, 2.93, 21.23], [0.0, 4.4, 21.23], [0.05, 0.1, 23.23], [2.12, 1.52, 23.34], [2.12, 2.94, 25.44], [0.02, 4.33, 25.31], [7.7, 11.04, 27.55], [2.41, 1.48, 27.61], [0.01, 6.3, 7.24], [2.08, 7.45, 6.6], [2.08, 8.83, 8.69], [0.01, 10.28, 8.86], [0.0, 5.91, 10.93], [2.08, 7.37, 10.83], [2.07, 8.79, 12.94], [0.0, 10.26, 12.94], [0.0, 5.86, 15.01], [2.07, 7.33, 15.01], [2.07, 8.79, 17.08], [0.0, 10.26, 17.08], [0.0, 5.86, 19.16], [2.07, 7.33, 19.16], [2.07, 8.79, 21.23], [0.0, 10.26, 21.23], [0.06, 5.89, 23.29], [2.06, 7.41, 23.38], [2.04, 8.72, 25.63], [0.08, 10.31, 25.24], [0.12, 5.51, 27.48], [2.18, 7.21, 27.63], [4.15, 0.44, 7.24], [6.23, 1.59, 6.6], [6.22, 2.96, 8.69], [4.15, 4.42, 8.86], [4.15, 0.05, 10.93], [6.22, 1.51, 10.83], [6.22, 2.93, 12.94], [4.15, 4.4, 12.94], [4.15, 0.0, 15.01], [6.22, 1.47, 15.01], [6.22, 2.93, 17.08], [4.15, 4.4, 17.08], [4.15, 0.0, 19.16], [6.22, 1.47, 19.16], [6.22, 2.93, 21.23], [4.15, 4.4, 21.23], [4.11, 11.7, 23.32], [6.2, 1.43, 23.25], [6.16, 2.99, 25.23], [4.15, 4.46, 25.36], [4.32, 11.33, 27.66], [6.24, 1.4, 27.2], [4.15, 6.3, 7.24], [6.23, 7.45, 6.6], [6.22, 8.83, 8.69], [4.15, 10.28, 8.86], [4.15, 5.91, 10.93], [6.22, 7.37, 10.83], [6.22, 8.79, 12.94], [4.15, 10.26, 12.94], [4.15, 5.86, 15.01], [6.22, 7.33, 15.01], [6.22, 8.79, 17.08], [4.15, 10.26, 17.08], [4.15, 5.86, 19.16], [6.22, 7.33, 19.16], [6.22, 8.79, 21.23], [4.15, 10.26, 21.23], [4.06, 5.88, 23.27], [6.21, 7.24, 23.21], [6.26, 8.97, 25.0], [4.12, 10.22, 25.38], [4.45, 6.14, 27.35], [6.62, 7.52, 27.08], [1.47, 3.53, 41.43], [5.11, 9.78, 40.9], [4.2, 0.33, 40.77], [5.11, 2.58, 40.19], [2.35, 1.72, 40.09], [6.27, 0.11, 39.25], [3.31, 4.04, 39.59], [4.23, 10.21, 38.74], [4.17, 1.49, 38.32], [2.22, 0.08, 37.71], [1.45, 2.37, 37.7], [2.22, 4.62, 36.95], [4.99, 11.45, 36.79], [3.48, 2.12, 36.11], [5.94, 2.13, 36.1], [1.39, 0.51, 35.5], [1.41, 3.43, 35.06], [5.0, 9.85, 34.45], [4.19, 0.44, 34.46], [5.0, 2.7, 33.85], [2.26, 1.71, 33.54], [6.19, 0.2, 32.85], [3.15, 4.09, 32.9], [4.16, 10.3, 32.24], [4.2, 1.5, 31.84], [2.24, 0.05, 31.25], [1.4, 2.45, 31.14], [2.31, 4.66, 30.64], [4.95, 11.45, 30.32], [3.65, 2.2, 29.68], [6.04, 1.96, 29.39], [1.32, 0.47, 29.16], [4.23, 7.44, 41.43], [7.87, 1.96, 40.9], [6.96, 4.24, 40.77], [7.87, 6.48, 40.19], [5.12, 5.63, 40.09], [0.74, 4.02, 39.25], [6.07, 7.94, 39.59], [7.0, 2.4, 38.74], [6.93, 5.4, 38.32], [4.98, 3.99, 37.71], [4.22, 6.28, 37.7], [4.98, 8.52, 36.95], [7.76, 3.63, 36.79], [6.25, 6.03, 36.11], [0.42, 6.04, 36.1], [4.15, 4.42, 35.5], [4.17, 7.34, 35.06], [7.76, 2.03, 34.45], [6.95, 4.34, 34.46], [7.78, 6.63, 33.79], [5.02, 5.64, 33.55], [0.63, 4.12, 32.87], [5.94, 8.0, 32.83], [6.93, 2.48, 32.24], [6.89, 5.36, 31.88], [5.01, 3.92, 31.38], [4.19, 6.37, 31.05], [5.1, 8.61, 30.54], [7.7, 3.61, 30.31], [6.2, 6.02, 29.72], [0.35, 5.86, 30.02], [4.29, 4.39, 29.22], [6.99, 11.35, 41.43], [2.35, 5.87, 40.9], [1.43, 8.15, 40.77], [2.34, 10.39, 40.19], [7.88, 9.54, 40.09], [3.51, 7.93, 39.25], [0.54, 0.13, 39.59], [1.47, 6.3, 38.74], [1.4, 9.31, 38.32], [7.75, 7.9, 37.71], [6.98, 10.19, 37.7], [7.74, 0.71, 36.95], [2.23, 7.54, 36.79], [0.72, 9.94, 36.11], [3.18, 9.95, 36.1], [6.91, 8.33, 35.5], [6.93, 11.25, 35.06], [2.23, 5.94, 34.45], [1.43, 8.25, 34.46], [2.23, 10.51, 33.78], [7.77, 9.52, 33.54], [3.43, 7.99, 32.8], [0.4, 0.18, 32.88], [1.47, 6.43, 32.24], [1.44, 9.27, 31.83], [7.85, 7.83, 31.27], [6.9, 10.28, 31.14], [7.79, 0.8, 30.55], [2.25, 7.56, 30.2], [0.61, 9.96, 29.67], [3.16, 9.87, 29.75], [6.99, 8.44, 29.1]], "largest_force_eV_per_A": 0.051}, "notes_on_the_results": {"warnings": ["The Fermi level has reached r²SCAN's own conduction band, whose carriers hold it back, so the barriers are less sure. The edges are read just behind the relaxed atoms."]}, "run_times": ["structure search with the learned potential PET-MAD and D3 (184 atoms): 309 s on 16 vCPUs (AMD EPYC).", "r²SCAN+rVV10 potentials and edges of a bulk crystal in our DFT code (2 atoms): 13 s on 16 vCPUs (Intel Xeon).", "HSE06 band edges of a bulk crystal in our DFT code (2 atoms): 7 s on 16 vCPUs (Intel Xeon).", "r²SCAN+rVV10 relaxation of a slab in our DFT code, 3 runs (88 to 184 atoms): 43 to 562 s each on 16 vCPUs (Intel Xeon).", "r²SCAN+rVV10 single point of a slab in our DFT code (184 atoms): 307 s on 60 vCPUs (Intel Xeon).", "r²SCAN+rVV10 single point of a slab in our DFT code, 2 runs (88 to 96 atoms): 75 to 126 s each on 16 vCPUs (AMD EPYC, Intel Xeon)."]}